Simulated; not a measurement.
{"formula": "Cs6Po2Se", "space_group": "Immm", "property": "band gap", "method": {"name": "HSE06, without phonons or spin–orbit coupling, but for the values that name the coupling", "program": "dft", "known_error": "We have no test against measurement on compounds of Po or At, and in our tests on 56 of Tl, Pb or Bi, HSE06 without spin–orbit coupling missed the measured gap by 0.5 eV on average, and was usually too wide."}, "notes": ["The change that spin–orbit coupling makes to the gap is from HSE06 made self-consistent with it.", "In our tests on 16 gaps under 4 eV, HSE06 with the coupling was 0.2 eV narrower than measured on average, and it can be 1 eV narrower in an ionic crystal.", "Coordinates of k are in the reciprocal axes of the conventional cell.", "The remaining notes are on the crystal's structure and ground state.", "Nearly all the compounds of Po from which the hull is built are copies of like elements' compounds, so a missing competing phase is likelier than usual."], "structure": {"cell": {"a": 6.201, "b": 8.855, "c": 18.624}, "sites": [["Cs", "4g", 0, 0.2704, 0], ["Cs", "8l", 0, 0.2387, 0.3408], ["Po", "4i", 0, 0, 0.1643], ["Se", "2c", 0.5, 0.5, 0]], "relaxed_in": "r²SCAN+rVV10", "starting_structure": "a guess, made by putting other elements into another crystal's structure, with its cell estimated from like compounds, by learned potentials and a fit to DFT's volumes"}, "values": {"band_gap_eV": 2.28, "gap_type": "indirect", "valence_top_at": "zone-boundary point k = (0, 0, 1)", "conduction_bottom_at": "Γ", "least_direct_gap_eV": 2.34, "least_direct_gap_at": "Γ", "band_gap_with_spin_orbit_eV": 1.77, "least_direct_gap_with_spin_orbit_eV": 1.85}, "ground_state": {"method": "r²SCAN+rVV10", "program": "dft", "energy_above_hull_meV_per_atom": 30, "band_gap_eV": 1.79, "band_gap_with_spin_orbit_eV": 1.36, "magnetic_order": "none"}, "run_times": {"this_property": ["HSE06 single point with band energies (9 atoms, 32 k-points, bands at 4 k-points): 44 s on 32 vCPUs (Intel Xeon).", "HSE06 single point with band energies (9 atoms, 9 k-points, bands at 1 k-point): 19 s on 16 vCPUs (Intel Xeon).", "HSE06+SOC single point with band energies (9 atoms, 9 k-points, bands at 1 k-point): 3.3 min on 32 vCPUs (Intel Xeon).", "Together these used 2.3 vCPU-hours."]}}